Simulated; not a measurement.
{"formula": "V9S8", "space_group": "P1", "property": "altermagnetism and spin splitting", "method": {"name": "r²SCAN", "program": "dft", "known_error": "Its classing of a given order agreed with a second analysis for all 137 antiferromagnets in our tests, so it is as sure as the calculated order and structure."}, "notes": ["In the calculated order, spins are opposed in all of the V5–V6 pairs at 2.51 Å and in all of the V6–V9 pairs at 2.56 Å. An element's sites are numbered as they come in the structure. The real crystal's pattern can be another.", "The remaining notes are on the crystal's structure and ground state.", "r²SCAN can choose the wrong magnetic order, or give one to a crystal that really has none."], "caution": "The crystal's structure or ground state is in some doubt; see the notes after the results.", "values": {"is_altermagnet": false, "largest_spin_moment_within_a_sphere_μB": 1.76}, "structure": {"cell": {"a": 6.947, "b": 6.458, "c": 6.728, "alpha": 88.11, "beta": 75.08, "gamma": 74.64}, "sites": [["V", "1a", 0, 0, 0], ["V", "1a", 0.0207, 0.6433, 0.2393], ["V", "1a", 0.1453, 0.8147, 0.6089], ["V", "1a", 0.1752, 0.4517, 0.8481], ["V", "1a", 0.3626, 0.7282, 0.9238], ["V", "1a", 0.4865, 1.038, 0.0081], ["V", "1a", 0.5304, 0.6465, 0.2426], ["V", "1a", 0.6465, 0.819, 0.6034], ["V", "1a", 0.8101, 0.7211, 0.9191], ["S", "1a", 0.203, 0.9343, 0.2609], ["S", "1a", 0.3031, 0.0691, 0.7361], ["S", "1a", 0.3632, 0.4104, 0.1227], ["S", "1a", 0.4692, 0.5412, 0.5938], ["S", "1a", 0.6993, 0.9294, 0.2544], ["S", "1a", 0.7927, 0.0637, 0.744], ["S", "1a", 0.8723, 0.3952, 0.1158], ["S", "1a", 0.9733, 0.5381, 0.5865]], "relaxed_in": "r²SCAN", "starting_structure": "a guess, made by putting other elements into another crystal's structure, and relaxing or resizing it with learned potentials"}, "ground_state": {"method": "r²SCAN", "program": "dft", "energy_above_hull_meV_per_atom": 139, "magnetic_order": "antiferromagnetic"}, "notes_on_the_results": {"notes": ["It isn't an altermagnet, since a translation takes one spin's atoms to the other's, which makes the two spins' bands the same at every k-point. None of the orders that were searched is one.", "The remaining notes are on the crystal's structure and ground state.", "The crystal's relaxation moved far from the starting structure.", "Calculated moments can open a gap as narrow as this crystal's in one that is really a metal, as r²SCAN's do in TaSe₂, though a real gap may also be wider."]}}